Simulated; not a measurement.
{"material": "P6₃/mmc Cd(0001) on Pca2₁ HfO₂(100)", "family": "metals on semiconductors and insulators", "design": {"substrate": "HfO2 Pca2_1", "film": "Cd", "fit": 1}, "method": "One abrupt interface between two stoichiometric slabs in vacuum, at 0 K, with the film strained to the substrate. Indices are on the axes of each space group's standard setting. Each crystal was relaxed beforehand in r²SCAN+rVV10 in VASP. The learned potential PET-MAD ranked its faces and endings, and with D3 chose the arrangement, and but for magnetic metals and some other magnets set the film's thinning and inner displacements and each slab's far face, which DFT holds as they are. r²SCAN+rVV10 in our DFT code (PAW, 480 eV, dipole correction) relaxed up to 6 Å on each side of the interface, and the same atoms of each slab alone, for up to three pairs of endings. The values are those of the pair with the highest work of separation less the cost of its two cuts, which is the potential's less what the bare slabs gain in DFT. Band edges are those of the unstrained bulk crystals in HSE06, plus any spin–orbit shift from r²SCAN in VASP, lined up by the atoms' potentials in each slab's middle, and followed to the interface along any field there.", "check_against_measurements": {"summary": "The barriers were compared with published measurements on 249 pairs, whatever face was measured and with a pair's two barriers related by its measured gap, and were 0.45 eV off for electrons and 0.53 for holes (root mean square), with the largest misses on wide gaps. Their differences between two substrates under one metal beat predicting none, though for electrons only narrowly without the gaps of over 5 eV, but those between two metals on one substrate didn't: they were 0.44 eV off against 0.38, though 70% of those measured at 0.2 eV or more had the right sign. The works were compared with those of 62 pairs, mostly from liquid drops on ceramics or glass and then raised by 28% (the median by which the solid metals' calculated surface energies exceed their liquids' measured surface tensions), and were 0.76 J/m² too high on average, most of all on nitrides, SiC and diamond, and their differences were worse than predicting none (1.04 against 0.54 J/m²). The dipole is unchecked. Where two metals' barriers were calculated to differ by 0.65 eV or more, the measured difference was typically a third of that, so a ranking of metals is the calculation's, and may not hold in real contacts. The 25 electron barriers that were calculated at 0.6 eV or less, with 1.5 eV or more for holes, were 0.5 eV too low on average. About a fifth of the library was added after this comparison: most of its magnets, ordered alloys and semimetals, every crystal of over 24 atoms, and those with Pr, Nd or a noble gas. Eleven electron barriers with those metals, seven of them Cr's, were then 0.77 eV off, or 0.43 without Cr on BN, which was 2.2 eV too low. Three more were stopped unfinished.", "properties": {"electron barrier": {"bar": "missed, with an error in a change of substrate of 0.63 eV, against a bar of 0.40 and 1.31 for predicting no change", "least_change_taken_as_resolved": "0.65 eV"}, "hole barrier": {"bar": "missed, with an error in a change of substrate of 0.80 eV, against a bar of 0.40 and 1.71 for predicting no change", "least_change_taken_as_resolved": "0.8 eV"}}, "failed": {"a barrier's change between two metals on one substrate": "an error of 0.44 eV, against a bar of 0.40 and 0.38 for predicting no change", "work of separation": "an error in a change of 1.04 J/m², against a bar of 0.45 and 0.54 for predicting no change"}}, "known_limit": "Against measurements of liquid metals on crystals with a gap, this method's works of separation did worse than predicting no change. They are those of ideal, clean faces, and can be many times the measured ones, above all on diamond, SiC and nitrides.", "warnings": ["Nothing tests how far the two crystals would react in time, or whether this interface could be grown. Other faces, endings or oxygen contents can give very different values."], "caution": "Some of these results are doubtful; see the notes after them.", "substrate": {"formula": "HfO2", "space_group": "Pca2_1", "lattice_lengths_A": [5.223, 5.015, 5.037], "face": "(100)", "cells_in_the_ending": 1, "outer_planes_before_relaxing": "O, O at 0.5 Å, Hf at 1.1 Å, Hf at 1.4 Å (the cut goes through a plane of O₂, and leaves it partly filled, with O)", "on_the_relaxed_bare_face": "each element's outermost atom lies at a depth of 0.0 Å for O and 0.9 Å for Hf", "hse06_gap_eV": 6.04, "r2scan_rvv10_gap_without_spin_orbit_coupling_eV": 4.95, "spin_orbit_coupling_included": true, "bare_ionisation_energy_eV": 8.8, "bare_electron_affinity_eV": 2.76}, "film": {"formula": "Cd", "space_group": "P6_3/mmc", "lattice_lengths_A": [2.981, 2.981, 5.549], "face": "(0001)", "cells_in_the_ending": 1, "outer_planes_before_relaxing": "Cd, Cd at 2.8 Å", "note": "The lattice lengths are the unstrained crystal's, and the bare levels the strained film's.", "bare_work_function_eV": 3.9}, "fit": "10 cells of Cd(0001) on 3 of HfO₂(100), with [1-100] along [001], in 75.8 Å² and 176 atoms; the film is strained by +0.9% and −2.4% in the plane and +2.0% along its normal", "values": {"electron_barrier_eV": 1.11, "hole_barrier_eV": 4.93, "work_of_separation_J_per_m2": 0.51, "shortest_distance_across_A": 2.47, "interface_dipole_eV": 0.03}, "standard_errors": {}, "definitions": {"electron_barrier_eV": "The substrate's conduction edge less the Fermi level.", "hole_barrier_eV": "The Fermi level less the substrate's valence edge.", "work_of_separation_J_per_m2": "The energy to part the interface into two relaxed slabs, with the film still strained.", "shortest_distance_across_A": "The shortest distance between an atom of the substrate and one of the film.", "interface_dipole_eV": "How far joining raises the film's levels against the substrate's, from where a common vacuum level puts them."}, "search": ["the learned potential PET-MAD, with D3's dispersion, relaxed 32 placings, and has a work of separation of 0.65 J/m² for this one", "HfO₂ ends, before relaxing and in one cell of its face, in O, O at 0.5 Å, Hf at 1.1 Å, Hf at 1.4 Å (the cut goes through a plane of O₂, and leaves it partly filled, with O)", "Cd ends, before relaxing and in one cell of its face, in Cd, Cd at 2.8 Å"], "other_endings": [], "bonding": "shortest distance across 2.47 Å (Cd–O, the film's atom first); contacts within 1.17 times their covalent radii and 0.7 Å of both atoms' shortest: Cd–Hf 1.3 per nm² at 3.67 Å", "structure": {"cell_A": [[0.0, 5.037, 0.0], [-15.044, 0.0, 0.0], [0.0, 0.0, 46.08]], "symbols": "O O Hf Hf O O O O Hf Hf O O O O Hf Hf O O O O Hf Hf O O O O Hf Hf O O O O Hf Hf O O O O Hf Hf O O O O Hf Hf O O O O Hf Hf O O O O Hf Hf O O O O Hf Hf O O O O Hf Hf O O O O Hf Hf O O O O Hf Hf O O O O Hf Hf O O O O Hf Hf O O O O Hf Hf O O O O Hf Hf O O O O Hf Hf O O O O Hf Hf O O O O Hf Hf O O Cd Cd Cd Cd Cd Cd Cd Cd Cd Cd Cd Cd Cd Cd Cd Cd Cd Cd Cd Cd Cd Cd Cd Cd Cd Cd Cd Cd Cd Cd Cd Cd Cd Cd Cd Cd Cd Cd Cd Cd Cd Cd Cd Cd Cd Cd Cd Cd Cd Cd", "substrate_atoms": 126, "positions_from_the_learned_potential_A": [[-5.0, 3.82, 7.12], [-7.57, 1.13, 7.3], [-8.83, 2.53, 8.05], [-6.24, 4.99, 8.23], [-7.31, 3.43, 8.92], [-9.95, 1.29, 9.17], [-9.92, 3.79, 9.71], [-7.29, 0.84, 10.04], [-6.21, 2.52, 10.64], [-8.85, 5.01, 10.97], [-7.85, 3.27, 11.54], [-5.2, 1.26, 11.96], [-5.21, 3.77, 12.26], [-7.88, 0.69, 12.75], [-8.86, 2.52, 13.27], [-6.18, 0.0, 13.61], [-7.16, 3.21, 14.13], [-9.83, 1.26, 14.67], [-9.83, 3.78, 14.83], [-7.16, 0.69, 15.36], [-6.18, 2.52, 15.88], [-8.86, 0.0, 16.22], [-7.88, 3.21, 16.74], [-5.22, 1.26, 17.28], [-5.22, 3.78, 17.44], [-7.88, 0.69, 17.97], [-8.86, 2.52, 18.49], [-6.18, 0.0, 18.83], [-7.16, 3.21, 19.35], [-9.85, 1.26, 19.88], [-9.85, 3.78, 20.18], [-7.21, 0.76, 20.59], [-6.22, 2.5, 21.11], [-8.86, 0.03, 21.46], [-7.76, 3.38, 22.09], [-5.13, 1.32, 22.44], [-5.09, 3.86, 22.96], [-7.75, 0.93, 23.22], [-8.8, 2.53, 23.84], [-6.2, 0.09, 24.05], [-7.45, 3.68, 24.83], [-10.04, 1.4, 25.02], [-15.03, 3.82, 7.12], [-2.55, 1.13, 7.3], [-3.81, 2.53, 8.05], [-1.22, 4.99, 8.23], [-2.29, 3.43, 8.92], [-4.93, 1.29, 9.17], [-4.91, 3.79, 9.71], [-2.28, 0.84, 10.04], [-1.2, 2.52, 10.64], [-3.84, 5.01, 10.97], [-2.84, 3.27, 11.54], [-0.18, 1.26, 11.96], [-0.19, 3.77, 12.26], [-2.87, 0.69, 12.75], [-3.85, 2.52, 13.27], [-1.17, 0.0, 13.61], [-2.15, 3.21, 14.13], [-4.81, 1.26, 14.67], [-4.81, 3.78, 14.83], [-2.15, 0.69, 15.36], [-1.17, 2.52, 15.88], [-3.85, 0.0, 16.22], [-2.87, 3.21, 16.74], [-0.2, 1.26, 17.28], [-0.2, 3.78, 17.44], [-2.87, 0.69, 17.97], [-3.85, 2.52, 18.49], [-1.17, 0.0, 18.83], [-2.15, 3.21, 19.35], [-4.83, 1.26, 19.88], [-4.83, 3.78, 20.17], [-2.19, 0.75, 20.6], [-1.2, 2.5, 21.11], [-3.85, 0.03, 21.45], [-2.75, 3.37, 22.08], [-0.11, 1.33, 22.44], [-0.09, 3.86, 22.94], [-2.73, 0.92, 23.22], [-3.76, 2.54, 23.82], [-1.19, 0.06, 24.06], [-2.43, 3.67, 24.81], [-5.04, 1.4, 25.01], [-10.01, 3.82, 7.12], [-12.58, 1.13, 7.3], [-13.84, 2.53, 8.05], [-11.25, 4.99, 8.23], [-12.32, 3.43, 8.92], [-14.96, 1.29, 9.17], [-14.93, 3.79, 9.71], [-12.31, 0.84, 10.04], [-11.23, 2.52, 10.64], [-13.87, 5.01, 10.97], [-12.86, 3.27, 11.54], [-10.21, 1.26, 11.96], [-10.22, 3.77, 12.26], [-12.9, 0.69, 12.75], [-13.88, 2.52, 13.27], [-11.19, 0.0, 13.61], [-12.18, 3.21, 14.13], [-14.84, 1.26, 14.67], [-14.84, 3.78, 14.83], [-12.18, 0.69, 15.36], [-11.19, 2.52, 15.88], [-13.88, 0.0, 16.22], [-12.9, 3.21, 16.74], [-10.23, 1.26, 17.28], [-10.23, 3.78, 17.44], [-12.9, 0.69, 17.97], [-13.88, 2.52, 18.49], [-11.19, 0.0, 18.83], [-12.18, 3.21, 19.35], [-14.86, 1.26, 19.88], [-14.86, 3.78, 20.17], [-12.22, 0.75, 20.59], [-11.23, 2.5, 21.11], [-13.88, 0.03, 21.45], [-12.78, 3.38, 22.08], [-10.14, 1.34, 22.44], [-10.11, 3.88, 22.99], [-12.75, 0.94, 23.2], [-13.8, 2.53, 23.8], [-11.21, 0.1, 24.08], [-12.53, 3.71, 24.83], [-15.03, 1.37, 25.01], [-4.1, 3.87, 38.96], [-2.59, 4.77, 36.11], [-4.09, 3.9, 33.34], [-2.58, 4.76, 30.61], [-4.14, 3.86, 27.85], [-7.1, 3.87, 38.96], [-5.6, 4.77, 36.11], [-7.1, 3.9, 33.34], [-5.62, 4.78, 30.55], [-7.15, 3.83, 27.3], [-5.6, 1.35, 38.96], [-4.09, 2.25, 36.11], [-5.6, 1.38, 33.34], [-4.12, 2.25, 30.59], [-5.56, 1.33, 27.4], [-10.11, 3.87, 38.96], [-8.61, 4.77, 36.11], [-10.11, 3.9, 33.34], [-8.58, 4.76, 30.57], [-10.11, 3.85, 27.91], [-8.61, 1.35, 38.96], [-7.1, 2.25, 36.11], [-8.6, 1.38, 33.34], [-7.09, 2.26, 30.43], [-8.6, 1.31, 27.69], [-13.12, 3.87, 38.96], [-11.62, 4.77, 36.11], [-13.12, 3.9, 33.34], [-11.63, 4.76, 30.61], [-13.07, 3.85, 27.29], [-11.62, 1.35, 38.96], [-10.11, 2.25, 36.11], [-11.61, 1.38, 33.34], [-10.1, 2.24, 30.56], [-11.66, 1.33, 27.83], [-1.09, 3.87, 38.96], [-14.62, 4.77, 36.11], [-1.08, 3.9, 33.34], [-14.6, 4.79, 30.47], [-1.06, 3.84, 27.82], [-14.63, 1.35, 38.96], [-13.12, 2.25, 36.11], [-14.62, 1.38, 33.34], [-13.13, 2.27, 30.51], [-14.66, 1.32, 27.36], [-2.59, 1.35, 38.96], [-1.08, 2.25, 36.11], [-2.59, 1.38, 33.34], [-1.05, 2.25, 30.58], [-2.59, 1.34, 27.91]], "relaxed_positions_A": [[-5.0, 3.82, 7.12], [-7.57, 1.13, 7.3], [-8.83, 2.53, 8.05], [-6.24, 4.99, 8.23], [-7.31, 3.43, 8.92], [-9.95, 1.29, 9.17], [-9.92, 3.79, 9.71], [-7.29, 0.84, 10.04], [-6.21, 2.52, 10.64], [-8.85, 5.01, 10.97], [-7.85, 3.27, 11.54], [-5.2, 1.26, 11.96], [-5.21, 3.77, 12.26], [-7.88, 0.69, 12.75], [-8.86, 2.52, 13.27], [-6.18, 0.0, 13.61], [-7.16, 3.21, 14.13], [-9.83, 1.26, 14.67], [-9.83, 3.78, 14.83], [-7.16, 0.69, 15.36], [-6.18, 2.52, 15.88], [-8.86, 0.0, 16.22], [-7.88, 3.21, 16.74], [-5.22, 1.26, 17.28], [-5.22, 3.78, 17.44], [-7.88, 0.69, 17.97], [-8.86, 2.52, 18.49], [-6.18, 0.0, 18.83], [-7.16, 3.21, 19.35], [-9.83, 1.26, 19.84], [-9.85, 3.78, 20.14], [-7.18, 0.74, 20.58], [-6.2, 2.5, 21.14], [-8.84, 0.01, 21.46], [-7.8, 3.33, 22.03], [-5.13, 1.28, 22.4], [-5.12, 3.83, 22.92], [-7.74, 0.89, 23.2], [-8.82, 2.48, 23.83], [-6.21, 0.04, 24.08], [-7.46, 3.62, 24.76], [-10.04, 1.37, 24.98], [-15.03, 3.82, 7.12], [-2.55, 1.13, 7.3], [-3.81, 2.53, 8.05], [-1.22, 4.99, 8.23], [-2.29, 3.43, 8.92], [-4.93, 1.29, 9.17], [-4.91, 3.79, 9.71], [-2.28, 0.84, 10.04], [-1.2, 2.52, 10.64], [-3.84, 5.01, 10.97], [-2.84, 3.27, 11.54], [-0.18, 1.26, 11.96], [-0.19, 3.77, 12.26], [-2.87, 0.69, 12.75], [-3.85, 2.52, 13.27], [-1.17, 0.0, 13.61], [-2.15, 3.21, 14.13], [-4.81, 1.26, 14.67], [-4.81, 3.78, 14.83], [-2.15, 0.69, 15.36], [-1.17, 2.52, 15.88], [-3.85, 0.0, 16.22], [-2.87, 3.21, 16.74], [-0.2, 1.26, 17.28], [-0.2, 3.78, 17.44], [-2.87, 0.69, 17.97], [-3.85, 2.52, 18.49], [-1.17, 0.0, 18.83], [-2.15, 3.21, 19.35], [-4.82, 1.25, 19.84], [-4.83, 3.78, 20.14], [-2.17, 0.74, 20.58], [-1.18, 2.5, 21.13], [-3.82, 0.01, 21.46], [-2.79, 3.32, 22.02], [-0.11, 1.29, 22.4], [-0.12, 3.83, 22.91], [-2.72, 0.88, 23.2], [-3.79, 2.49, 23.82], [-1.2, 0.02, 24.1], [-2.45, 3.61, 24.76], [-5.04, 1.38, 24.97], [-10.01, 3.82, 7.12], [-12.58, 1.13, 7.3], [-13.84, 2.53, 8.05], [-11.25, 4.99, 8.23], [-12.32, 3.43, 8.92], [-14.96, 1.29, 9.17], [-14.93, 3.79, 9.71], [-12.31, 0.84, 10.04], [-11.23, 2.52, 10.64], [-13.87, 5.01, 10.97], [-12.86, 3.27, 11.54], [-10.21, 1.26, 11.96], [-10.22, 3.77, 12.26], [-12.9, 0.69, 12.75], [-13.88, 2.52, 13.27], [-11.19, 0.0, 13.61], [-12.18, 3.21, 14.13], [-14.84, 1.26, 14.67], [-14.84, 3.78, 14.83], [-12.18, 0.69, 15.36], [-11.19, 2.52, 15.88], [-13.88, 0.0, 16.22], [-12.9, 3.21, 16.74], [-10.23, 1.26, 17.28], [-10.23, 3.78, 17.44], [-12.9, 0.69, 17.97], [-13.88, 2.52, 18.49], [-11.19, 0.0, 18.83], [-12.18, 3.21, 19.35], [-14.85, 1.26, 19.84], [-14.86, 3.79, 20.14], [-12.2, 0.74, 20.57], [-11.21, 2.5, 21.14], [-13.85, 0.02, 21.46], [-12.81, 3.33, 22.03], [-10.14, 1.29, 22.4], [-10.14, 3.84, 22.94], [-12.74, 0.91, 23.19], [-13.83, 2.49, 23.81], [-11.22, 0.04, 24.1], [-12.53, 3.65, 24.77], [-15.04, 1.35, 24.97], [-4.09, 3.81, 38.86], [-2.59, 4.71, 36.01], [-4.09, 3.84, 33.24], [-2.58, 4.68, 30.45], [-4.12, 3.84, 27.65], [-7.1, 3.81, 38.86], [-5.6, 4.71, 36.01], [-7.1, 3.84, 33.24], [-5.6, 4.69, 30.48], [-7.13, 3.83, 27.29], [-5.6, 1.29, 38.86], [-4.09, 2.19, 36.01], [-5.59, 1.32, 33.24], [-4.1, 2.17, 30.44], [-5.59, 1.32, 27.4], [-10.11, 3.81, 38.86], [-8.6, 4.71, 36.01], [-10.11, 3.84, 33.24], [-8.59, 4.68, 30.44], [-10.11, 3.84, 27.66], [-8.61, 1.29, 38.86], [-7.1, 2.19, 36.01], [-8.6, 1.32, 33.24], [-7.09, 2.18, 30.43], [-8.59, 1.31, 27.64], [-13.12, 3.81, 38.86], [-11.61, 4.71, 36.01], [-13.11, 3.84, 33.24], [-11.62, 4.68, 30.47], [-13.1, 3.85, 27.3], [-11.62, 1.29, 38.86], [-10.11, 2.19, 36.01], [-11.61, 1.32, 33.24], [-10.1, 2.16, 30.39], [-11.64, 1.32, 27.68], [-1.08, 3.81, 38.86], [-14.62, 4.71, 36.01], [-1.08, 3.84, 33.24], [-14.6, 4.69, 30.45], [-1.08, 3.83, 27.56], [-14.62, 1.29, 38.86], [-13.12, 2.19, 36.01], [-14.62, 1.32, 33.24], [-13.12, 2.18, 30.45], [-14.63, 1.32, 27.41], [-2.59, 1.29, 38.86], [-1.08, 2.19, 36.01], [-2.58, 1.32, 33.24], [-1.05, 2.17, 30.4], [-2.59, 1.32, 27.75]], "largest_force_eV_per_A": 0.067}, "notes_on_the_results": {"warnings": ["HfO₂'s bare levels, and so the dipole, are those of its partly filled plane, and may be far from a real surface's. So may the line-up, where the crystals hardly bond."]}, "run_times": ["structure search with the learned potential PET-MAD and D3 (176 atoms): 328 s on 16 vCPUs (AMD EPYC).", "r²SCAN+rVV10 potentials and edges of a bulk crystal in our DFT code (12 atoms): 10 s on 16 vCPUs (Intel Xeon).", "HSE06 band edges of a bulk crystal in our DFT code (12 atoms): 11 s on 16 vCPUs (AMD EPYC).", "r²SCAN+rVV10 relaxation of a slab in our DFT code, 3 runs (50 to 176 atoms): 143 to 3,408 s each on 16 vCPUs (AMD EPYC, Intel Xeon).", "r²SCAN+rVV10 single point of a slab in our DFT code, 3 runs (50 to 176 atoms): 45 to 551 s each on 16 vCPUs (AMD EPYC, Intel Xeon)."]}